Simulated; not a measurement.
{"material": "I4₁/amd HfSiO₄(110) on Fm-3m CrN(100)", "family": "junctions of semiconductors and insulators", "design": {"substrate": "CrN", "film": "HfSiO4", "fit": 1}, "method": "One abrupt interface between two stoichiometric slabs in vacuum, at 0 K, with the film strained to the substrate. Indices are on the axes of each space group's standard setting. Each crystal was relaxed beforehand in r²SCAN+rVV10 in VASP. The learned potential PET-MAD ranked its faces and endings, and with D3 chose the arrangement, and but for magnetic metals and some other magnets set the film's thinning and inner displacements and each slab's far face, which DFT holds as they are. r²SCAN+rVV10 in our DFT code (PAW, 480 eV, dipole correction) relaxed up to 6 Å on each side of the interface, and the same atoms of each slab alone, for up to three pairs of endings. The values are those of the pair with the highest work of separation less the cost of its two cuts, which is the potential's less what the bare slabs gain in DFT. Band edges are those of the unstrained bulk crystals in HSE06, plus any spin–orbit shift from r²SCAN in VASP, lined up by the atoms' potentials in each slab's middle, and followed to the interface along any field there.", "check_against_measurements": {"summary": "The valence offsets were compared with published measurements on 103 pairs, whatever face was measured, and the conduction offsets on 40, many of them derived from measured gaps. They were 0.91 and 0.93 eV off (root mean square). Half of the valence offsets were within 0.38 eV, but 19 missed by over 1 eV, and the worst by 3.9 eV. Sorted afterwards, those with a face that is said to be made neutral by a partly filled plane, or with a warning of a field, did no better than predicting no change, and those with a gap of over 6 eV were about 1.2 eV off. The work and the dipole are unchecked. About a fifth of the library was added after this comparison: most of its magnets, ordered alloys and semimetals, every crystal of over 24 atoms, and those with Pr, Nd or a noble gas.", "properties": {"valence offset": {"bar": "missed, with a mean error in a change of 0.92 eV, against a bar of 0.35 and 1.76 for predicting no change", "least_change_taken_as_resolved": "0.95 eV"}, "conduction offset": {"bar": "missed, with a mean error in a change of 0.70 eV, against a bar of 0.35 and 1.42 for predicting no change", "least_change_taken_as_resolved": "0.95 eV"}}}, "known_limit": "Our DFT code often warns that a k-mesh, which is shifted off Γ, lacks the crystal's symmetry. For 107 bulk crystals with that warning, the HSE06 gaps were within 0.1 eV of VASP's. Its effect on the slabs is untested.", "warnings": ["Real CrN has another antiferromagnetic order than this one.", "HSE06 can miss a magnet's gap by over 1 eV. It makes those of iron(III)'s and chromium(III)'s oxides too wide, and those of manganese(II)'s compounds too narrow.", "Nothing tests how far the two crystals would react in time, or whether this interface could be grown. Other faces, endings or oxygen contents can give very different values."], "substrate": {"formula": "CrN", "space_group": "Fm-3m", "lattice_lengths_A": [4.15, 4.15, 4.15], "face": "(100)", "cells_in_the_ending": 1, "outer_planes_before_relaxing": "Cr₂N₂, Cr₂N₂ at 2.1 Å", "on_the_relaxed_bare_face": "each element's outermost atom lies at a depth of 0.0 Å for N and 0.1 Å for Cr", "space_group_note": "The group is that without the spins. The cell was relaxed in a magnetic order of lower symmetry.", "hse06_gap_eV": 1.62, "r2scan_rvv10_gap_without_spin_orbit_coupling_eV": 0.29, "spin_orbit_coupling_included": false, "bare_ionisation_energy_eV": 4.92, "bare_electron_affinity_eV": 3.3}, "film": {"formula": "HfSiO4", "space_group": "I4_1/amd", "lattice_lengths_A": [6.557, 6.557, 5.963], "face": "(110)", "cells_in_the_ending": 1, "outer_planes_before_relaxing": "O₂, HfSi at 0.9 Å, O₂ at 1.7 Å, O₂ at 2.3 Å", "on_the_relaxed_bare_face": "each element's outermost atom lies at a depth of 0.0 Å for O, 0.8 Å for Si and 1.1 Å for Hf", "note": "The lattice lengths are the unstrained crystal's, and the bare levels the strained film's.", "hse06_gap_eV": 7.29, "r2scan_rvv10_gap_without_spin_orbit_coupling_eV": 6.06, "spin_orbit_coupling_included": true, "bare_ionisation_energy_eV": 9.54, "bare_electron_affinity_eV": 2.25}, "fit": "2 cells of HfSiO₄(110) on 3 of CrN(100), with [001] along [01-1], in 51.6 Å² and 228 atoms; the film is strained by −3.3% and −3.4% in the plane and +4.1% along its normal", "values": {"valence_offset_eV": -3.55, "conduction_offset_eV": 2.12, "work_of_separation_J_per_m2": 1.1, "shortest_distance_across_A": 1.9, "interface_dipole_eV": 1.06, "alignment": "straddling (type I), with the lower conduction edge in CrN and the higher valence edge in CrN"}, "standard_errors": {}, "definitions": {"valence_offset_eV": "The film's valence edge less the substrate's.", "conduction_offset_eV": "The film's conduction edge less the substrate's.", "work_of_separation_J_per_m2": "The energy to part the interface into two relaxed slabs, with the film still strained.", "shortest_distance_across_A": "The shortest distance between an atom of the substrate and one of the film.", "interface_dipole_eV": "How far joining raises the film's levels against the substrate's, from where a common vacuum level puts them."}, "search": ["the learned potential PET-MAD, with D3's dispersion, relaxed 32 placings, and has a work of separation of 0.89 J/m² for this one", "CrN ends, before relaxing and in one cell of its face, in Cr₂N₂, Cr₂N₂ at 2.1 Å", "HfSiO₄ ends, before relaxing and in one cell of its face, in O₂, HfSi at 0.9 Å, O₂ at 1.7 Å, O₂ at 2.3 Å", "the potential has no spin, and was given Al in place of Cr", "in the search, magnetic CrN kept its bulk's structure throughout"], "other_endings": [], "bonding": "shortest distance across 1.90 Å (Si–N, the film's atom first); contacts within 1.17 times their covalent radii and 0.7 Å of both atoms' shortest: Si–N 1.9 per nm² at 1.90 Å, O–Cr 7.7 per nm² at 1.98–2.02 Å, Hf–N 1.9 per nm² at 2.47 Å", "magnetism": ["bulk CrN is antiferromagnetic, with 2.8 µB on Cr, which came lowest from 3 collinear starts in VASP's r²SCAN before it was relaxed, by 23 meV for each magnetic atom; longer and non-collinear orders weren't tried, and the real crystal's may differ", "in our DFT code's spheres, which differ from VASP's, its magnetic atoms nearest the interface have 2.2 to 2.4 µB on Cr, against 2.3 µB on Cr at the bare face; inside the slab they have 2.3 to 2.4 µB on Cr", "CrN's cells are counted as magnetic ones, and its slab's moments needn't cancel", "with spins started as in the bulk, the joined cell has 0.0 µB, and its parts 0.0"], "moments_of_the_structures_atoms_bohr_magnetons": [2.42, -0.0, -2.42, 0.0, 2.35, 0.04, -2.35, -0.04, 2.37, -0.0, -2.37, 0.0, 2.36, -0.0, -2.36, 0.0, 2.36, 0.0, -2.37, -0.0, 2.36, -0.0, -2.36, -0.0, 2.37, 0.0, -2.37, -0.0, 2.33, -0.0, -2.35, 0.0, 2.36, 0.0, -2.34, -0.01, 2.32, -0.04, -2.25, 0.01, 2.3, 0.0, -2.29, 0.02, 2.42, -0.0, -2.42, 0.0, 2.35, 0.04, -2.35, -0.04, 2.37, -0.0, -2.37, 0.0, 2.36, -0.0, -2.36, 0.0, 2.36, -0.0, -2.36, -0.0, 2.37, 0.0, -2.37, 0.0, 2.37, -0.0, -2.37, 0.0, 2.37, -0.0, -2.37, 0.0, 2.35, -0.02, -2.36, 0.01, 2.34, -0.01, -2.33, 0.03, 2.24, 0.0, -2.35, 0.0, 2.42, -0.0, -2.42, 0.0, 2.35, 0.04, -2.35, -0.04, 2.37, -0.0, -2.37, 0.0, 2.36, -0.0, -2.36, 0.0, 2.36, 0.0, -2.37, -0.0, 2.36, 0.0, -2.36, -0.0, 2.37, 0.0, -2.37, -0.0, 2.33, 0.0, -2.34, -0.0, 2.34, 0.0, -2.34, -0.0, 2.3, -0.0, -2.27, 0.0, 2.33, -0.0, -2.26, -0.01, -0.0, -0.0, -0.0, 0.0, 0.0, 0.0, 0.0, 0.0, -0.0, 0.0, 0.0, -0.0, 0.0, -0.0, -0.0, 0.0, 0.0, -0.0, -0.0, -0.0, 0.0, 0.0, 0.0, 0.0, 0.0, -0.0, -0.0, -0.0, 0.0, -0.0, 0.0, -0.0, 0.0, 0.0, 0.0, -0.0, 0.0, -0.0, -0.0, -0.0, 0.0, -0.0, 0.0, -0.0, -0.0, 0.0, -0.0, 0.0, -0.0, 0.0, -0.0, -0.0, 0.0, 0.0, 0.0, 0.0, -0.0, 0.0, 0.0, 0.0, -0.0, 0.0, 0.0, -0.0, -0.0, 0.0, 0.0, 0.0, -0.0, -0.0, 0.0, -0.0, 0.0, 0.0, -0.0, 0.0, -0.0, -0.0, 0.0, -0.0, -0.0, 0.0, 0.0, -0.0, -0.0, 0.0, 0.0, 0.0, -0.0, 0.0, 0.0, -0.0, 0.0, -0.0, -0.01, 0.01], "structure": {"cell_A": [[0.0, 5.765, 0.0], [-8.956, 0.0, 0.0], [0.0, 0.0, 56.0]], "symbols": "Cr N Cr N Cr N Cr N Cr N Cr N Cr N Cr N Cr N Cr N Cr N Cr N Cr N Cr N Cr N Cr N Cr N Cr N Cr N Cr N Cr N Cr N Cr N Cr N Cr N Cr N Cr N Cr N Cr N Cr N Cr N Cr N Cr N Cr N Cr N Cr N Cr N Cr N Cr N Cr N Cr N Cr N Cr N Cr N Cr N Cr N Cr N Cr N Cr N Cr N Cr N Cr N Cr N Cr N Cr N Cr N Cr N Cr N Cr N Cr N Cr N Cr N Cr N Cr N Cr N Cr N O O Hf Si O O O O Hf Si O O O O Hf Si O O O O Hf Si O O O O Hf Si O O O O Hf Si O O O O Hf Si O O O O Hf Si O O O O Hf Si O O O O Hf Si O O O O Hf Si O O O O Hf Si O O O O Hf Si O O O O Hf Si O O O O Hf Si O O O O Hf Si O O", "substrate_atoms": 132, "positions_from_the_learned_potential_A": [[-2.99, 1.84, 7.31], [-4.48, 3.28, 7.31], [-2.99, 4.72, 7.31], [-4.48, 0.4, 7.31], [-4.48, 3.38, 9.39], [-2.99, 4.83, 9.39], [-4.48, 0.5, 9.39], [-2.99, 1.94, 9.39], [-2.99, 4.93, 11.46], [-4.48, 0.61, 11.46], [-2.99, 2.05, 11.46], [-4.48, 3.49, 11.46], [-4.48, 0.71, 13.53], [-2.99, 2.15, 13.53], [-4.48, 3.59, 13.53], [-2.99, 5.03, 13.53], [-2.99, 2.26, 15.6], [-4.48, 3.7, 15.6], [-2.99, 5.14, 15.6], [-4.48, 0.82, 15.6], [-4.48, 3.8, 17.68], [-2.99, 5.24, 17.68], [-4.48, 0.92, 17.68], [-2.99, 2.36, 17.68], [-2.99, 5.35, 19.75], [-4.48, 1.02, 19.75], [-2.99, 2.47, 19.75], [-4.48, 3.91, 19.75], [-4.48, 1.13, 21.82], [-2.99, 2.57, 21.82], [-4.48, 4.01, 21.82], [-2.99, 5.45, 21.82], [-2.99, 2.67, 23.89], [-4.48, 4.12, 23.89], [-2.99, 5.56, 23.89], [-4.48, 1.23, 23.89], [-4.48, 4.22, 25.97], [-2.99, 5.66, 25.97], [-4.48, 1.34, 25.97], [-2.99, 2.78, 25.97], [-5.97, -0.0, 28.04], [-4.48, 1.44, 28.04], [-5.97, 2.88, 28.04], [-4.48, 4.32, 28.04], [-0.0, 1.84, 7.31], [-1.49, 3.28, 7.31], [-0.0, 4.72, 7.31], [-1.49, 0.4, 7.31], [-1.49, 3.38, 9.39], [-0.0, 4.83, 9.39], [-1.49, 0.5, 9.39], [-0.0, 1.94, 9.39], [-0.0, 4.93, 11.46], [-1.49, 0.61, 11.46], [-0.0, 2.05, 11.46], [-1.49, 3.49, 11.46], [-1.49, 0.71, 13.53], [-0.0, 2.15, 13.53], [-1.49, 3.59, 13.53], [-0.0, 5.03, 13.53], [-0.0, 2.26, 15.6], [-1.49, 3.7, 15.6], [-0.0, 5.14, 15.6], [-1.49, 0.82, 15.6], [-1.49, 3.8, 17.68], [-0.0, 5.24, 17.68], [-1.49, 0.92, 17.68], [-0.0, 2.36, 17.68], [-0.0, 5.35, 19.75], [-1.49, 1.02, 19.75], [-0.0, 2.47, 19.75], [-1.49, 3.91, 19.75], [-1.49, 1.13, 21.82], [-0.0, 2.57, 21.82], [-1.49, 4.01, 21.82], [-0.0, 5.45, 21.82], [-0.0, 2.67, 23.89], [-1.49, 4.12, 23.89], [0.0, 5.56, 23.89], [-1.49, 1.23, 23.89], [-1.49, 4.22, 25.97], [0.0, 5.66, 25.97], [-1.49, 1.34, 25.97], [-0.0, 2.78, 25.97], [-2.99, -0.0, 28.04], [-1.49, 1.44, 28.04], [-2.99, 2.88, 28.04], [-1.49, 4.32, 28.04], [-5.97, 1.84, 7.31], [-7.46, 3.28, 7.31], [-5.97, 4.72, 7.31], [-7.46, 0.4, 7.31], [-7.46, 3.38, 9.39], [-5.97, 4.83, 9.39], [-7.46, 0.5, 9.39], [-5.97, 1.94, 9.39], [-5.97, 4.93, 11.46], [-7.46, 0.61, 11.46], [-5.97, 2.05, 11.46], [-7.46, 3.49, 11.46], [-7.46, 0.71, 13.53], [-5.97, 2.15, 13.53], [-7.46, 3.59, 13.53], [-5.97, 5.03, 13.53], [-5.97, 2.26, 15.6], [-7.46, 3.7, 15.6], [-5.97, 5.14, 15.6], [-7.46, 0.82, 15.6], [-7.46, 3.8, 17.68], [-5.97, 5.24, 17.68], [-7.46, 0.92, 17.68], [-5.97, 2.36, 17.68], [-5.97, 5.35, 19.75], [-7.46, 1.02, 19.75], [-5.97, 2.47, 19.75], [-7.46, 3.91, 19.75], [-7.46, 1.13, 21.82], [-5.97, 2.57, 21.82], [-7.46, 4.01, 21.82], [-5.97, 5.45, 21.82], [-5.97, 2.67, 23.89], [-7.46, 4.12, 23.89], [-5.97, 5.56, 23.89], [-7.46, 1.23, 23.89], [-7.46, 4.22, 25.97], [-5.97, 5.66, 25.97], [-7.46, 1.34, 25.97], [-5.97, 2.78, 25.97], [0.0, 0.0, 28.04], [-7.46, 1.44, 28.04], [-8.96, 2.88, 28.04], [-7.46, 4.32, 28.04], [-8.83, 1.59, 48.69], [-3.11, 1.26, 48.69], [-8.21, 5.75, 47.6], [-8.21, 2.87, 47.89], [-7.27, 1.91, 46.91], [-4.67, 0.94, 46.9], [-6.84, 5.35, 46.13], [-5.09, 3.27, 46.13], [-5.97, 1.42, 45.31], [-1.49, 1.43, 45.27], [-5.12, 5.35, 44.4], [-6.82, 3.26, 44.4], [-4.58, 1.83, 43.76], [-7.36, 1.02, 43.76], [-8.21, 2.87, 42.87], [-8.21, 5.75, 42.88], [-2.91, 1.82, 41.98], [-0.07, 1.03, 41.98], [-6.79, 2.47, 41.36], [-5.15, 0.38, 41.36], [-1.49, 1.42, 40.46], [-5.97, 1.43, 40.46], [-5.13, 2.47, 39.57], [-6.8, 0.38, 39.57], [-0.09, 1.82, 38.94], [-2.89, 1.03, 38.94], [-8.21, 5.75, 38.05], [-8.21, 2.87, 38.05], [-7.39, 1.82, 37.15], [-4.55, 1.03, 37.15], [-6.79, 5.35, 36.53], [-5.15, 3.26, 36.54], [-5.97, 1.42, 35.64], [-1.49, 1.43, 35.63], [-5.11, 5.33, 34.72], [-6.83, 3.29, 34.72], [-4.52, 1.83, 34.12], [-7.42, 1.02, 34.12], [-8.27, 2.88, 33.21], [-8.29, 0.03, 33.22], [-2.77, 1.76, 32.39], [-0.21, 1.09, 32.4], [-6.88, 2.36, 31.79], [-5.05, 0.49, 31.78], [-5.97, 4.31, 31.05], [-5.97, 1.43, 30.82], [-5.52, 2.7, 29.93], [-6.42, 0.15, 29.93], [-4.35, 4.47, 48.69], [-7.59, 4.14, 48.69], [-3.73, 2.87, 47.6], [-3.73, 5.75, 47.89], [-2.79, 4.79, 46.91], [-0.19, 3.82, 46.9], [-2.37, 2.47, 46.13], [-0.61, 0.39, 46.13], [-1.49, 4.31, 45.31], [-5.97, 4.31, 45.27], [-0.64, 2.47, 44.4], [-2.34, 0.38, 44.4], [-0.1, 4.71, 43.76], [-2.88, 3.9, 43.76], [-3.73, 5.75, 42.87], [-3.73, 2.87, 42.88], [-7.39, 4.7, 41.98], [-4.55, 3.91, 41.98], [-2.31, 5.35, 41.36], [-0.67, 3.26, 41.36], [-5.97, 4.31, 40.46], [-1.49, 4.31, 40.46], [-0.65, 5.35, 39.57], [-2.33, 3.26, 39.57], [-4.57, 4.71, 38.94], [-7.37, 3.91, 38.94], [-3.73, 2.87, 38.05], [-3.73, 5.75, 38.05], [-2.91, 4.7, 37.15], [-0.07, 3.91, 37.15], [-2.31, 2.47, 36.53], [-0.67, 0.38, 36.54], [-1.49, 4.31, 35.64], [-5.97, 4.31, 35.63], [-0.65, 2.47, 34.75], [-2.33, 0.39, 34.75], [-0.19, 4.7, 34.02], [-2.8, 3.92, 34.03], [-3.66, 5.73, 33.21], [-3.65, 2.82, 33.22], [-7.43, 4.74, 32.35], [-4.51, 3.88, 32.35], [-2.45, 5.34, 31.19], [-0.52, 3.27, 31.16], [-1.49, 1.43, 30.72], [-1.49, 4.31, 30.24], [-0.4, 5.6, 29.94], [-2.58, 3.02, 29.94]], "relaxed_positions_A": [[-2.99, 1.84, 7.31], [-4.48, 3.28, 7.31], [-2.99, 4.72, 7.31], [-4.48, 0.4, 7.31], [-4.48, 3.38, 9.39], [-2.99, 4.83, 9.39], [-4.48, 0.5, 9.39], [-2.99, 1.94, 9.39], [-2.99, 4.93, 11.46], [-4.48, 0.61, 11.46], [-2.99, 2.05, 11.46], [-4.48, 3.49, 11.46], [-4.48, 0.71, 13.53], [-2.99, 2.15, 13.53], [-4.48, 3.59, 13.53], [-2.99, 5.03, 13.53], [-2.99, 2.26, 15.6], [-4.48, 3.7, 15.6], [-2.99, 5.14, 15.6], [-4.48, 0.82, 15.6], [-4.48, 3.8, 17.68], [-2.99, 5.24, 17.68], [-4.48, 0.92, 17.68], [-2.99, 2.36, 17.68], [-2.99, 5.35, 19.75], [-4.48, 1.02, 19.75], [-2.99, 2.47, 19.75], [-4.48, 3.91, 19.75], [-4.48, 1.13, 21.82], [-2.99, 2.57, 21.82], [-4.48, 4.01, 21.82], [-2.99, 5.45, 21.82], [-2.98, 2.67, 23.9], [-4.47, 4.12, 23.87], [-2.99, 5.56, 23.87], [-4.47, 1.23, 23.85], [-4.47, 4.22, 25.96], [-2.97, 5.64, 25.99], [-4.47, 1.34, 25.92], [-2.97, 2.78, 25.98], [-6.04, 0.05, 27.94], [-4.47, 1.41, 27.9], [-5.91, 2.88, 27.95], [-4.49, 4.36, 27.99], [0.0, 1.84, 7.31], [-1.49, 3.28, 7.31], [0.0, 4.72, 7.31], [-1.49, 0.4, 7.31], [-1.49, 3.38, 9.39], [0.0, 4.83, 9.39], [-1.49, 0.5, 9.39], [0.0, 1.94, 9.39], [0.0, 4.93, 11.46], [-1.49, 0.61, 11.46], [0.0, 2.05, 11.46], [-1.49, 3.49, 11.46], [-1.49, 0.71, 13.53], [0.0, 2.15, 13.53], [-1.49, 3.59, 13.53], [0.0, 5.03, 13.53], [0.0, 2.26, 15.6], [-1.49, 3.7, 15.6], [0.0, 5.14, 15.6], [-1.49, 0.82, 15.6], [-1.49, 3.8, 17.68], [0.0, 5.24, 17.68], [-1.49, 0.92, 17.68], [0.0, 2.36, 17.68], [0.0, 5.35, 19.75], [-1.49, 1.02, 19.75], [0.0, 2.47, 19.75], [-1.49, 3.91, 19.75], [-1.49, 1.13, 21.82], [0.0, 2.57, 21.82], [-1.49, 4.01, 21.82], [0.0, 5.45, 21.82], [-0.0, 2.68, 23.87], [-1.49, 4.11, 23.93], [-0.0, 5.56, 23.9], [-1.49, 1.23, 23.92], [-1.49, 4.23, 25.96], [-0.01, 5.65, 25.98], [-1.49, 1.34, 26.01], [-0.02, 2.77, 25.99], [-3.07, 0.03, 27.94], [-1.5, 1.44, 28.19], [-2.99, 2.89, 28.09], [-1.49, 4.32, 28.28], [-5.97, 1.84, 7.31], [-7.46, 3.28, 7.31], [-5.97, 4.72, 7.31], [-7.46, 0.4, 7.31], [-7.46, 3.38, 9.39], [-5.97, 4.83, 9.39], [-7.46, 0.5, 9.39], [-5.97, 1.94, 9.39], [-5.97, 4.93, 11.46], [-7.46, 0.61, 11.46], [-5.97, 2.05, 11.46], [-7.46, 3.49, 11.46], [-7.46, 0.71, 13.53], [-5.97, 2.15, 13.53], [-7.46, 3.59, 13.53], [-5.97, 5.03, 13.53], [-5.97, 2.26, 15.6], [-7.46, 3.7, 15.6], [-5.97, 5.14, 15.6], [-7.46, 0.82, 15.6], [-7.46, 3.8, 17.68], [-5.97, 5.24, 17.68], [-7.46, 0.92, 17.68], [-5.97, 2.36, 17.68], [-5.97, 5.35, 19.75], [-7.46, 1.02, 19.75], [-5.97, 2.47, 19.75], [-7.46, 3.91, 19.75], [-7.46, 1.13, 21.82], [-5.97, 2.57, 21.82], [-7.46, 4.01, 21.82], [-5.97, 5.45, 21.82], [-5.97, 2.67, 23.88], [-7.47, 4.11, 23.87], [-5.97, 5.55, 23.88], [-7.47, 1.23, 23.85], [-7.46, 4.22, 25.96], [-5.97, 5.65, 25.92], [-7.47, 1.34, 25.93], [-5.97, 2.78, 25.92], [0.0, 0.01, 28.08], [-7.48, 1.48, 27.91], [-8.88, 2.89, 27.95], [-7.45, 4.3, 27.98], [-8.83, 1.6, 48.6], [-3.11, 1.27, 48.6], [-8.21, 5.76, 47.51], [-8.21, 2.88, 47.8], [-7.27, 1.92, 46.82], [-4.67, 0.95, 46.82], [-6.84, 5.36, 46.04], [-5.09, 3.28, 46.04], [-5.97, 1.43, 45.23], [-1.49, 1.44, 45.18], [-5.12, 5.36, 44.32], [-6.81, 3.27, 44.32], [-4.58, 1.84, 43.68], [-7.36, 1.03, 43.67], [-8.21, 2.88, 42.78], [-8.21, 5.76, 42.79], [-2.91, 1.83, 41.89], [-0.07, 1.04, 41.89], [-6.79, 2.48, 41.27], [-5.15, 0.39, 41.27], [-1.49, 1.43, 40.38], [-5.97, 1.43, 40.37], [-5.13, 2.48, 39.48], [-6.8, 0.39, 39.48], [-0.09, 1.83, 38.85], [-2.89, 1.04, 38.85], [-8.21, 5.76, 37.96], [-8.21, 2.88, 37.97], [-7.39, 1.83, 37.06], [-4.55, 1.04, 37.07], [-6.79, 5.36, 36.44], [-5.15, 3.27, 36.45], [-5.97, 1.43, 35.55], [-1.49, 1.43, 35.55], [-5.1, 5.34, 34.66], [-6.84, 3.29, 34.65], [-4.53, 1.84, 34.05], [-7.4, 1.03, 34.05], [-8.29, 2.9, 33.11], [-8.27, 0.04, 33.15], [-2.78, 1.76, 32.35], [-0.2, 1.11, 32.35], [-6.87, 2.41, 31.71], [-5.06, 0.47, 31.71], [-5.97, 4.32, 30.94], [-5.97, 1.44, 30.78], [-5.42, 2.68, 29.9], [-6.52, 0.2, 29.9], [-4.35, 4.48, 48.6], [-7.58, 4.15, 48.6], [-3.73, 2.88, 47.51], [-3.73, 5.76, 47.8], [-2.79, 4.8, 46.82], [-0.19, 3.83, 46.82], [-2.36, 2.47, 46.04], [-0.61, 0.4, 46.04], [-1.49, 4.32, 45.23], [-5.97, 4.32, 45.18], [-0.64, 2.48, 44.32], [-2.34, 0.39, 44.32], [-0.1, 4.72, 43.68], [-2.88, 3.91, 43.67], [-3.73, 5.76, 42.78], [-3.73, 2.88, 42.79], [-7.39, 4.71, 41.89], [-4.55, 3.92, 41.89], [-2.31, 5.36, 41.27], [-0.67, 3.27, 41.27], [-5.97, 4.32, 40.38], [-1.49, 4.32, 40.37], [-0.65, 5.36, 39.48], [-2.32, 3.27, 39.48], [-4.56, 4.72, 38.85], [-7.37, 3.92, 38.85], [-3.73, 2.88, 37.96], [-3.73, 5.76, 37.97], [-2.91, 4.71, 37.06], [-0.07, 3.92, 37.07], [-2.31, 2.48, 36.44], [-0.67, 0.39, 36.45], [-1.49, 4.32, 35.55], [-5.97, 4.32, 35.55], [-0.64, 2.49, 34.69], [-2.33, 0.38, 34.69], [-0.17, 4.72, 33.96], [-2.8, 3.92, 33.96], [-3.64, 5.73, 33.11], [-3.66, 2.83, 33.15], [-7.4, 4.75, 32.29], [-4.53, 3.89, 32.29], [-2.45, 5.36, 31.17], [-0.52, 3.28, 31.16], [-1.49, 1.43, 30.66], [-1.49, 4.32, 30.18], [-0.33, 5.61, 30.03], [-2.66, 3.03, 30.03]], "largest_force_eV_per_A": 0.061}, "run_times": ["structure search with the learned potential PET-MAD and D3 (228 atoms): 425 s on 16 vCPUs (AMD EPYC).", "r²SCAN+rVV10 potentials and edges of a bulk crystal in our DFT code, 2 runs (4 to 12 atoms): 5 to 7 s each on 16 vCPUs (AMD EPYC).", "HSE06 band edges of a bulk crystal in our DFT code, 2 runs (4 to 12 atoms): 26 to 29 s each on 16 vCPUs (Intel Xeon).", "r²SCAN+rVV10 relaxation of a slab in our DFT code (228 atoms): 2,572 s on 60 vCPUs (Intel Xeon).", "r²SCAN+rVV10 single point of a slab in our DFT code (228 atoms): 768 s on 60 vCPUs (Intel Xeon).", "r²SCAN+rVV10 relaxation of a slab in our DFT code, 2 runs (96 to 132 atoms): 134 to 318 s each on 16 vCPUs (AMD EPYC, Intel Xeon).", "r²SCAN+rVV10 single point of a slab in our DFT code, 2 runs (96 to 132 atoms): 82 to 125 s each on 16 vCPUs (AMD EPYC, Intel Xeon)."]}